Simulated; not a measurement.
{"formula": "V3WSe8", "space_group": "Cm", "property": "magnetic ground state among collinear orders", "method": {"name": "r²SCAN+rVV10", "program": "dft", "known_error": "On insulators without a U in our tests, it told rightly whether a magnet has a net moment or is an antiferromagnet in 124 of 135, missed measured ordered moments by 0.4 μB on average, and gave an order to 9 of 22 that really have none. Its competing phases and elements may have used one too. Put on one zero, their energies agreed within 0.13 meV per atom in nine of ten, but about one magnetic run in fifty ended in another state."}, "notes": ["The moments are spins alone, and a site's is that within a sphere whose radius is about 0.4 of its atom's shortest bond.", "A label such as V1 counts that element's sites, in the structure's order.", "The values with spin–orbit coupling rest on a further run, with no atom moved and the spins started along c. All the others leave it out."], "caution": "Some of these results are doubtful; see the notes after them.", "values": {"magnetic_order": "antiferromagnetic", "kind_of_order_is_decided_in_this_method": true, "net_moment_μB_per_formula_unit": 0.0, "site_moments_μB": {"V1": [1.13, -1.13], "V2": [0.75, -0.75], "V3": [1.01, -1.01], "W": [0.18, -0.18], "Se1": [0.09, -0.09], "Se3": [0.04, -0.04], "Se4": [0.1, -0.1], "Se5": [0.1, -0.1], "Se6": [0.04, -0.04], "Se8": [0.08, -0.08]}, "with_spin_orbit": {"sizes_of_spin_moments_μB": {"V": {"from": 0.76, "to": 1.12}, "W": 0.17}}, "without_it_on_the_same_k_points": {"sizes_of_spin_moments_μB": {"V": {"from": 0.75, "to": 1.13}, "W": 0.18}}, "list_of_orders": [{"order": "the ground state's order (spins opposed in none of the V1–V1 pairs at 3.32 Å, none of the V2–V3 pairs at 3.37 Å, all of the V1–V2 pairs at 5.73 Å and 2/3 of the V1–V1 pairs at 6.65 Å)", "energy_meV_per_magnetic_atom": -2.7}, {"order": "spins opposed in none of the V1–V1 pairs at 3.32 Å, none of the V2–V3 pairs at 3.37 Å, all of the V1–V2 pairs at 5.73 Å and none of the V1–V1 pairs at 6.65 Å", "energy_meV_per_magnetic_atom": -2.5}, {"order": "parallel spins", "energy_meV_per_magnetic_atom": 0}, {"order": "spins opposed in all of the V1–V1 pairs at 3.32 Å, half of the V2–V3 pairs at 3.37 Å, all of the V1–V2 pairs at 5.73 Å and 1/3 of the V1–V1 pairs at 6.65 Å (0.2 to 0.6 μB on V)", "energy_meV_per_magnetic_atom": 86}]}, "structure": {"cell": {"a": 12.991, "b": 3.32, "c": 11.542, "beta": 98.62}, "sites": [["V", "2a", 0, 0, 0], ["V", "2a", 0.0006, 0, 0.5057], ["V", "2a", 0.5, 0, 0.2512], ["W", "2a", 0.5004, 0, 0.7443], ["Se", "2a", 0.1225, 0, 0.3556], ["Se", "2a", 0.1263, 0, 0.8549], ["Se", "2a", 0.3736, 0, 0.5577], ["Se", "2a", 0.3769, 0, 0.0639], ["Se", "2a", 0.6234, 0, 0.1054], ["Se", "2a", 0.6279, 0, 0.601], ["Se", "2a", 0.8743, 0, 0.8119], ["Se", "2a", 0.878, 0, 0.3147]], "relaxed_in": "r²SCAN+rVV10", "starting_structure": "a guess, made by putting other elements into another crystal's structure, and relaxing or resizing it with learned potentials"}, "ground_state": {"method": "r²SCAN+rVV10", "program": "dft", "energy_above_hull_meV_per_atom": 21}, "notes_on_the_results": {"notes": ["By their coarse meshes of k-points, the list's energies can be several meV off.", "Spins are parallel out to 3.37 Å, and opposed in all of the V1–V2 pairs at 5.71 Å and in none of the V1–V3 pairs at 5.76 Å.", "This is the lowest state found from 30 collinear starts. The list's distances and energies, per V, are from rougher runs with fewer k-points, on the structure relaxed from parallel spins. With the two compared states relaxed and with the full k-points, this state lies 5.8 meV per V below parallel spins. The list leaves out further states, from +1.1 up.", "Calculated moments can open a gap as narrow as this crystal's in one that is really a metal, as r²SCAN's do in TaSe₂, though a real gap may also be wider."]}}